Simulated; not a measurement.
{"series": "Reactions with HCl in the gas: protolysis, by its H–Cl, at a precursor's CH3CH(CH3)O", "what_changes": "the precursor, which may be a fragment of one or the product of its earlier exchanges, and may never have been made", "about": "These values are gathered from the members' own records, and the series may have further members that aren't given here. A pair of members is compared in the methods that have both. The methods disagree on it if two put it in opposite orders, each by more than any stated margin, and it's otherwise too close to tell if one is within that margin. Signs are counted likewise. A percentage is null where the mean size is within the margin. Agreement between methods doesn't show that they're right.", "quantities": [{"quantity": "the reaction's enthalpy at 298 K, in kJ/mol", "methods_and_checks": ["Single points in def2-TZVPD in PySCF, on ωB97X-D3(BJ) structures (or in a few cases ωB97X-V's) that the learned potential OrbMol-v2 proposed, with harmonic thermal terms. Each is one reaction of free molecules in the gas, which was listed by rule, and the pair may react faster in another way. Against measurements on small molecules, ωB97M-V missed three of our five marks. Its reaction enthalpies are off by 7 kJ/mol on average (8%) in 27 cases with no transition metal, which passed, and by 20 (24%) in 14 with one, which missed. Its 16 rates of abstraction are off threefold on average, which passed. Its 12 other rates are off twentyfold, and their changes between like cases by 106%, which missed. The worst are its only two of transition metals: Ti(NMe2)4 with NH3 is ten million times too slow, for no known reason, and Fe(CO)4 with H2, which changes spin, 20,000 times too fast. Its 20 activation energies are off by 7 kJ/mol (42%), which missed. In that order CCSD(T), which lacks that Ti case, is off by 6%, 16%, elevenfold, eightfold and 21%. Four more cases have no calculated rate. Nearly all the rates are of silanes and germanes, and none is of Mo, W, Ru, Rh or Ir, nor of an exchange between centres, a silylation, an addition to an oxo or a transfer of O."], "members": [{"member": "Al(CH3CH(CH3)O)(CH3)2 + HCl → Al(CH3)2Cl + CH3CH(CH3)OH", "ωB97M-V": -26.9, "PW6B95-D3(BJ)": -29.0, "PBE0-D3(BJ)": -32.4, "r²SCAN-D4": -27.9}, {"member": "Ti(CH3CH(CH3)O)4 + HCl → Ti(CH3CH(CH3)O)3Cl + CH3CH(CH3)OH", "note": "Its own record has doubts.", "ωB97M-V": -27.0, "PW6B95-D3(BJ)": -27.2, "PBE0-D3(BJ)": -31.4, "r²SCAN-D4": -30.6}], "agreement": {"margin": 4.0, "all methods": {"on_each_member's_sign": {"agree": 2, "disagree": 0}, "on_each_pair's_order": {"agree": 0, "disagree": 0, "too_close_to_tell": 1}}, "PW6B95-D3(BJ) against ωB97M-V": {"on_each_member's_sign": {"agree": 2, "disagree": 0}, "on_each_pair's_order": {"agree": 0, "disagree": 0, "too_close_to_tell": 1}, "mean_difference": -1.15, "mean_absolute_difference_as_percent_of_the_mean_size": 4.3, "mean_absolute_difference_in_changes_between_members_as_percent_of_their_mean_size": null}, "PBE0-D3(BJ) against ωB97M-V": {"on_each_member's_sign": {"agree": 2, "disagree": 0}, "on_each_pair's_order": {"agree": 0, "disagree": 0, "too_close_to_tell": 1}, "mean_difference": -4.95, "mean_absolute_difference_as_percent_of_the_mean_size": 18.4, "mean_absolute_difference_in_changes_between_members_as_percent_of_their_mean_size": null}, "r²SCAN-D4 against ωB97M-V": {"on_each_member's_sign": {"agree": 2, "disagree": 0}, "on_each_pair's_order": {"agree": 0, "disagree": 0, "too_close_to_tell": 1}, "mean_difference": -2.3, "mean_absolute_difference_as_percent_of_the_mean_size": 8.5, "mean_absolute_difference_in_changes_between_members_as_percent_of_their_mean_size": null}}}]}